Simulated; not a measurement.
{"material": "amorphous Si₄₉La₄₆Ti₅ oxide", "family": "silicate, aluminate and oxynitride glasses", "design": {"Al": 0, "Mg": 0, "Sr": 0, "La": 46, "Y": 0, "Sc": 0, "Ta": 0, "Ti": 5, "nitrogen": 0}, "nominal_atomic_percent": {"Si": 17.69, "La": 16.61, "Ti": 1.8, "O": 63.9}, "method": "One small cell of this glass, which a learned potential quenched from the melt. r²SCAN in the DFT code relaxed the atoms without spin, in a cell whose volume the potential had set, and HSE06 was run on the result. A gap lies between a cell's highest filled and lowest empty levels at Γ, so tail and defect states count. The formation energy is from the elements' crystals and O₂ and N₂ molecules, with no correction. The quench is many orders of magnitude faster than any real melt's, and the glass has no hydrogen or pores, so a deposited film may be denser or lighter. This composition may crystallise or unmix when it is really melted.", "check_against_measurements": "None of these values has been checked against measurements.", "atoms_in_the_cell": {"La": 14, "O": 51, "Si": 14, "Ti": 1}, "shows_crystalline_order": false, "formation_energy_ev_per_atom": -3.351, "r2scan_gap_ev": 4.144, "hse06_gap_ev": 5.439, "relaxation": {"converged": true, "steps": 6, "energy_change_ev": -0.097, "largest_force_left_ev_per_angstrom": 0.064}, "structure_from_the_learned_potential": {"cubic_cell_side_angstrom": 10.593, "positions_angstrom": {"La": [[5.967, 0.151, 0.116], [8.105, 0.884, 3.666], [3.26, 7.86, 3.844], [8.704, 9.843, 7.186], [0.153, 5.628, 5.424], [5.557, 6.493, 9.752], [1.729, 1.028, 5.362], [10.025, 6.557, 1.591], [1.706, 0.008, 1.167], [2.519, 4.056, 1.446], [3.18, 8.68, 7.57], [1.373, 5.655, 9.121], [5.977, 4.547, 3.661], [9.483, 2.594, 0.427]], "O": [[3.235, 0.592, 3.477], [4.61, 6.69, 7.639], [2.966, 3.949, 9.676], [3.788, 1.207, 0.998], [0.456, 3.045, 4.878], [4.075, 6.138, 1.378], [0.335, 1.146, 10.007], [9.635, 6.537, 9.774], [8.581, 1.364, 6.197], [4.721, 8.661, 5.44], [4.495, 1.904, 8.693], [0.572, 7.582, 3.754], [8.225, 9.543, 9.792], [1.917, 2.086, 8.087], [10.501, 9.017, 0.78], [7.647, 6.104, 7.931], [8.27, 8.471, 1.802], [6.219, 0.952, 6.946], [7.07, 7.672, 6.092], [0.334, 0.152, 7.427], [8.675, 0.389, 1.34], [3.252, 7.388, 9.77], [5.922, 5.293, 5.903], [10.415, 10.253, 4.277], [10.001, 8.196, 6.046], [5.857, 0.804, 2.493], [8.427, 5.505, 5.327], [5.771, 4.288, 9.639], [7.223, 6.076, 1.884], [6.732, 2.661, 4.88], [4.341, 3.033, 2.835], [9.126, 2.985, 2.861], [3.801, 5.691, 4.518], [5.923, 8.272, 0.798], [2.99, 8.627, 1.621], [3.566, 3.845, 7.093], [1.867, 9.118, 5.363], [8.37, 4.23, 9.529], [7.228, 2.012, 9.933], [3.598, 0.386, 6.696], [0.989, 2.276, 2.32], [7.205, 9.858, 4.991], [0.496, 4.809, 3.026], [1.616, 6.456, 0.895], [6.164, 7.871, 3.484], [0.42, 4.262, 0.197], [7.131, 3.279, 7.514], [2.18, 6.318, 6.736], [5.104, 9.914, 8.598], [2.215, 10.198, 9.273], [10.136, 5.097, 7.688]], "Si": [[6.975, 3.385, 9.132], [8.974, 5.531, 8.72], [8.974, 9.529, 0.644], [6.258, 8.581, 5.004], [3.275, 2.965, 8.432], [7.289, 6.066, 6.299], [0.318, 8.803, 4.842], [1.181, 0.708, 8.689], [4.828, 0.637, 7.682], [7.176, 2.148, 6.35], [0.084, 3.241, 3.31], [4.328, 1.4, 2.561], [3.029, 7.246, 0.778], [6.84, 7.65, 1.979]], "Ti": [[3.937, 5.536, 6.392]]}}, "structure_relaxed_by_dft": {"cubic_cell_side_angstrom": 10.593, "positions_angstrom": {"La": [[5.966, 0.148, 0.134], [8.128, 0.882, 3.668], [3.283, 7.873, 3.828], [8.721, 9.816, 7.177], [0.155, 5.592, 5.433], [5.602, 6.513, 9.732], [1.723, 1.014, 5.354], [10.024, 6.575, 1.599], [1.708, 0.021, 1.151], [2.498, 4.053, 1.435], [3.167, 8.675, 7.561], [1.36, 5.65, 9.125], [5.957, 4.574, 3.676], [9.475, 2.586, 0.402]], "O": [[3.217, 0.608, 3.461], [4.624, 6.71, 7.622], [2.947, 3.928, 9.667], [3.796, 1.24, 1.004], [0.425, 3.004, 4.834], [4.071, 6.165, 1.419], [0.35, 1.154, 9.991], [9.585, 6.564, 9.779], [8.586, 1.355, 6.191], [4.725, 8.665, 5.45], [4.498, 1.896, 8.671], [0.566, 7.557, 3.78], [8.222, 9.552, 9.819], [1.922, 2.079, 8.063], [10.489, 8.99, 0.796], [7.653, 6.099, 7.921], [8.264, 8.475, 1.83], [6.215, 0.951, 6.922], [7.065, 7.671, 6.105], [0.376, 0.103, 7.438], [8.706, 0.395, 1.36], [3.287, 7.386, 9.765], [5.931, 5.28, 5.914], [10.397, 10.225, 4.339], [10.045, 8.16, 6.089], [5.864, 0.826, 2.508], [8.43, 5.545, 5.299], [5.749, 4.301, 9.602], [7.207, 6.089, 1.883], [6.756, 2.666, 4.876], [4.33, 3.042, 2.861], [9.108, 3.003, 2.814], [3.817, 5.698, 4.538], [5.917, 8.291, 0.82], [2.981, 8.637, 1.598], [3.549, 3.842, 7.084], [1.884, 9.099, 5.374], [8.342, 4.247, 9.549], [7.212, 2.017, 9.927], [3.584, 0.354, 6.704], [0.957, 2.287, 2.267], [7.231, 9.838, 4.984], [0.491, 4.813, 3.031], [1.623, 6.464, 0.864], [6.15, 7.865, 3.494], [0.402, 4.298, 0.199], [7.131, 3.274, 7.507], [2.191, 6.32, 6.729], [5.118, 9.908, 8.591], [2.245, 10.216, 9.3], [10.136, 5.088, 7.711]], "Si": [[6.954, 3.388, 9.122], [8.964, 5.528, 8.729], [8.974, 9.532, 0.663], [6.266, 8.577, 5.007], [3.275, 2.954, 8.423], [7.291, 6.069, 6.295], [0.332, 8.776, 4.87], [1.204, 0.704, 8.688], [4.829, 0.624, 7.669], [7.183, 2.144, 6.345], [0.063, 3.241, 3.276], [4.33, 1.413, 2.567], [3.041, 7.253, 0.769], [6.832, 7.659, 1.99]], "Ti": [[3.926, 5.539, 6.411]]}}, "run_times": ["a learned potential's quench at 7 K/ps in LAMMPS, 4 melts to a run, 4 runs (399 atoms): 2,380 to 4,492 s each on 4 vCPUs (AMD EPYC, Intel Xeon).", "a learned potential's quench of 6 small cells in LAMMPS (80 atoms): 350 s on 4 vCPUs (AMD EPYC).", "r²SCAN relaxation, 6 runs (78 to 83 atoms): 44 to 165 s each on 16 vCPUs (AMD EPYC, Intel Xeon).", "r²SCAN single point, 6 runs (78 to 83 atoms): 12 to 18 s each on 16 vCPUs (Intel Xeon).", "HSE06 single point, 6 runs (78 to 83 atoms): 20 to 47 s each on 16 vCPUs (AMD EPYC, Intel Xeon)."]}